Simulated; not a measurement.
{"reaction": "Pt(CH3)2(CO) + Si2H6 → Pt(SiH3)2(CH3)2(CO)", "what": "Oxidative addition in the gas: the metal inserts into the Si–SiH3 bond of Si2H6.", "about": "One reaction of two uncharged molecules in the gas. The first is a precursor for atomic layer or chemical vapour deposition, a fragment of one or the product of its earlier exchanges, and the other a co-reactant, etchant, by-product or radical that it may meet. Such reactions run where doses overlap, and are only analogues of those on a surface. The reaction was listed by rule, so the same pair may react faster in another way, and its molecules may never have been made. Each is taken as a monomer, though some, such as BH3 and many of Al's, dimerise. Formulas show which atoms are joined, and no multiple bonds.", "method": {"program": "PySCF 2.15.1, in Gaussian basis sets with density fitting. Elements beyond Kr have scalar-relativistic core potentials, and lighter ones no relativity.", "search": "The learned potential OrbMol-v2 searched each molecule's shapes, conformers and spins. It sought the path from random guesses with the bonds half made, and by drawing the free molecules together, and followed each saddle down on both sides. Isomers of one complex are taken to interconvert freely.", "structures": "The lowest few forms of each molecule and the lowest path's saddles were relaxed in ωB97X-D3(BJ), in def2-TZVP with def2-SVP on C and H. So were that path's intermediates, and the reactants' complex and the deepest one where the potential binds them by over 34 kJ/mol, in one whole spin. That functional also gave the harmonic vibrations (by finite differences), the dipoles, the Mayer bond orders and the Hirshfeld charges, whose free atoms are spherical, spin-restricted Hartree–Fock ones.", "energies": "Single points on those structures in def2-TZVPD, with no counterpoise correction. ωB97M-V is the main method, and each molecule has the spin that is lowest in it. Open shells are unrestricted, and so is a singlet saddle, pair's complex or molecule with a partly filled d shell, where ωB97X-D3(BJ) finds that lower. Those states were tested for stability only in that functional, from which the others start. The d⁰ molecules of Cr, Ru and Os were tested too, unless a doubt says otherwise, but are taken as open shells only where all four functionals prefer that by 8 kJ/mol or more, since exact exchange favours it. Other singlet molecules are restricted and untested. r²SCAN has no exact exchange, and usually puts barriers too low. Spin–orbit coupling is left out, but for the levels of free O, OH and halogen atoms, which are from separate first-order PBE0 runs in our DFT code.", "CCSD(T)": "On restricted Hartree–Fock orbitals with a frozen core, in def2-TZVPP, plus MP2's change on going to def2-QZVPP. It isn't extrapolated to a complete basis. Transition metals' outer s and p shells, and the d shells of Ga to Br and In to I, are correlated in these valence bases with no counterpoise correction, which overbinds their saddles and complexes (by up to 26 kJ/mol, or 39%, in a few tests in MP2).", "thermal_terms": "Ideal gases at 1 bar, of rigid rotors with unscaled harmonic vibrations, each in one conformer. The entropy of modes under about 100 cm⁻¹ is damped by Grimme's formula. All the methods share these terms.", "rates": "Transition-state theory from the free reactants over each saddle, with Eckart's tunnelling. That is in series with their meeting, as hard spheres 5 Å across, and with the products' parting, by detailed balance with such a meeting (or for a single product, with its falling apart at kT/h). They're forward rates, in the limit of high pressure, with any complex in a steady state. An error of 10 kJ/mol changes one eightfold at 300 °C. The shared entropies' error can be tenfold too, and isn't in the spread."}, "known_errors": ["Against measurements on small molecules, ωB97M-V missed three of our five marks. Its reaction enthalpies are off by 7 kJ/mol on average (8%) in 27 cases with no transition metal, which passed, and by 20 (24%) in 14 with one, which missed. Its 16 rates of abstraction are off threefold on average, which passed. Its 12 other rates are off twentyfold, and their changes between like cases by 106%, which missed. The worst are its only two of transition metals: Ti(NMe2)4 with NH3 is ten million times too slow, for no known reason, and Fe(CO)4 with H2, which changes spin, 20,000 times too fast. Its 20 activation energies are off by 7 kJ/mol (42%), which missed. In that order CCSD(T), which lacks that Ti case, is off by 6%, 16%, elevenfold, eightfold and 21%. Four more cases have no calculated rate. Nearly all the rates are of silanes and germanes, and none is of Mo, W, Ru, Rh or Ir, nor of an exchange between centres, a silylation, an addition to an oxo or a transfer of O.", "In 47 random cases with a rate, most of them small, a separate search from other random starts gave one over ten times higher in 1 (2%), by 300,000 times, and over ten times lower in 2.", "DFT refines only the potential's lowest saddle for a stage, unless that fails. "], "molecules": {"Pt(CH3)2(CO)": {"spin": "singlet", "charges_e": ["Pt +0.26"], "dipole_D": 0.63, "symmetry_number": 1}, "Si2H6": {"spin": "singlet", "reacting_bonds": ["Si–Si 2.33 Å, order 0.95"], "charges_e": ["Si +0.20"], "dipole_D": 0.0, "symmetry_number": 6}, "Pt(SiH3)2(CH3)2(CO)": {"spin": "singlet", "reacting_bonds": ["Pt–Si 2.37 Å, order 0.69", "Pt–Si 2.36 Å, order 0.70"], "charges_e": ["Pt +0.30"], "dipole_D": 0.79, "symmetry_number": 1}}, "the_parted_bond_in_the_product": "Si–Si 2.68 Å, order 0.44", "reaction_enthalpy_at_298_K_kJ_mol": {"ωB97M-V": -116.1, "PW6B95-D3(BJ)": -104.0, "PBE0-D3(BJ)": -111.6, "r²SCAN-D4": -111.9, "CCSD(T)": -112.3, "range": "12.1 kJ/mol, 11% of their mean size", "signs": "agree"}, "of_which_zero_point_kJ_mol": 10.5, "reaction_entropy_at_298_K_J_mol_K": -174.0, "ωB97M-V_reaction_free_energy_at_1_bar_kJ_mol": {"100 °C": -50.9, "200 °C": -33.5, "300 °C": -16.2, "400 °C": 0.9}, "paths": [{"whole_spin": "singlet", "tries": 128, "path": "The lowest found. A lower one may exist.", "stages": [{"saddle_between": "the reactants' complex and the product, by descents on the potential, whose saddle is like this one", "imaginary_mode_cm-1": "351i", "enthalpy_over_the_free_reactants_at_298_K_kJ_mol": {"ωB97M-V": -50.9, "PW6B95-D3(BJ)": -51.4, "PBE0-D3(BJ)": -57.7, "r²SCAN-D4": -56.2, "CCSD(T)": -49.4, "range": "8.3 kJ/mol, 16% of their mean size", "signs": "agree"}, "of_which_zero_point_kJ_mol": 6.5, "entropy_at_298_K_J_mol_K": -175.9, "parting": ["Si–Si 2.40 Å, order 0.84"], "forming": ["Pt–Si 2.54 Å, order 0.27", "Pt–Si 2.61 Å, order 0.36"], "charge_on_the_first_reactants_atoms_e": 0.05, "structure_Å": "Pt 0.00 0.00 0.00; C 0.99 -1.49 1.07; H 0.47 -1.77 2.00; H 1.99 -1.13 1.35; H 1.10 -2.40 0.47; C 1.46 -0.41 -1.42; H 1.35 -1.45 -1.76; H 2.45 -0.30 -0.95; H 1.41 0.25 -2.29; C -0.73 1.39 -1.14; O -1.11 2.18 -1.86; Si -1.64 0.18 1.93; H -2.75 1.15 2.03; H -1.53 -0.68 3.13; H -0.34 0.97 1.82; Si -2.25 -1.31 0.14; H -1.55 -2.60 -0.04; H -2.75 -0.74 -1.13; H -3.50 -1.66 0.90"}], "lowest_complexes_found": [{"what": "the reactants' complex", "enthalpy_over_the_free_reactants_at_298_K_kJ_mol": {"ωB97M-V": -95.4, "PW6B95-D3(BJ)": -89.4, "PBE0-D3(BJ)": -100.0, "r²SCAN-D4": -97.7, "range": "10.6 kJ/mol, 11% of their mean size", "signs": "agree"}, "entropy_at_298_K_J_mol_K": -168.1, "parting": ["Si–Si 2.33 Å, order 0.94"], "forming": ["Pt–Si 3.21 Å, order 0.08", "Pt–Si 2.44 Å, order 0.51"], "other_bonds_between_the_two": ["Pt–H 1.70 Å, order 0.40"], "charge_on_the_first_reactants_atoms_e": 0.03}]}], "rates": {"°C": [100, 200, 300, 400], "log10_rate_constant_cm3_per_molecule_and_s": {"ωB97M-V": [-9.5, -10.0, -10.7, -11.3], "PW6B95-D3(BJ)": [-9.5, -10.0, -10.7, -11.2], "PBE0-D3(BJ)": [-9.5, -9.6, -10.2, -10.8], "r²SCAN-D4": [-9.5, -9.7, -10.3, -10.9], "CCSD(T)": [-9.6, -10.1, -10.9, -11.4], "range": [0.1, 0.5, 0.7, 0.6]}, "ωB97M-V_log10_chance_per_collision": [0.0, -0.6, -1.3, -1.9], "ωB97M-V_limited_at_300_°C_by": "a saddle", "ωB97M-V_tunnelling_factor_at_the_highest_saddle": [1.0, 1.0, 1.0, 1.0]}, "doubts": ["A single product has to lose its energy in collisions, so at a reactor's low pressure the rate can be far lower, or the product may fall apart in another way.", "Some of these results are doubtful; see the notes after them."], "notes_on_the_results": {"doubts": ["In ωB97X-D3(BJ) Pt(SiH3)2(CH3)2(CO) has a singlet form at least 22 kJ/mol lower, in which a new C–Si bond has formed, so it may not last.", "Its highest saddle lies below the free reactants in electronic energy, where transition-state theory overstates the rate. No barrier was sought on the way into the complex before it.", "In the product the parted bond is only 0.35 Å longer than it was, so some of it remains, as a bridge or as in a σ complex."]}, "run_times": ["search over shapes, conformers and spins, with the learned potential OrbMol-v2, 3 runs (8 to 19 atoms): 16 to 107 s each on 4 vCPUs (AMD EPYC, Intel Xeon).", "ωB97X-D3(BJ) relaxations and vibrations, and single points in four functionals, in PySCF, 2 runs (11 to 19 atoms): 239 to 2,482 s each on 8 vCPUs (AMD EPYC, Intel Xeon).", "ωB97X-D3(BJ) relaxations and vibrations, and single points in four functionals, in PySCF (8 atoms): 60 s on 4 vCPUs (AMD EPYC).", "search for a reaction's path, with the learned potential OrbMol-v2, 2 runs (19 atoms): 319 to 600 s each on 16 vCPUs (AMD EPYC).", "ωB97X-D3(BJ) saddle search and vibrations, and single points in four functionals, in PySCF (19 atoms): 1,293 s on 8 vCPUs (AMD EPYC).", "ωB97X-D3(BJ) relaxation of a complex, its vibrations, and single points in four functionals, in PySCF (19 atoms): 1,574 s on 8 vCPUs (AMD EPYC).", "CCSD(T) in a triple-zeta basis, and MP2 in that and a quadruple-zeta one, in PySCF, 2 runs (19 atoms): 4,677 to 5,700 s each on 32 vCPUs (Intel Xeon).", "CCSD(T) in a triple-zeta basis, and MP2 in that and a quadruple-zeta one, in PySCF (11 atoms): 671 s on 16 vCPUs (AMD EPYC).", "CCSD(T) in a triple-zeta basis, and MP2 in that and a quadruple-zeta one, in PySCF (8 atoms): 59 s on 4 vCPUs (AMD EPYC)."]}